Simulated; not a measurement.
{"formula": "Ti5V7", "space_group": "P-3m1", "property": "Bader charges", "method": {"name": "r²SCAN, with Bader's analysis of the density", "program": "our DFT code", "known_error": "In our tests on over 100 crystals, our DFT code's and VASP's mean charges of an element differed by 0.01 e in the median, and by about 0.3 e at most, in perchlorates, where our DFT code's match a calculation with all the electrons."}, "notes": ["Sites are numbered by element in the order of the structure's list, and are given only where an element's atoms differ by 0.05 e or more.", "A Bader charge is not an oxidation state: in a salt it's usually smaller, and in an alloy it also counts how the atoms share the space.", "Our own script averages the atoms' charges, and gives any maximum of the density on a bond between two like atoms of a non-metal or metalloid to those atoms.", "Electrons between the atoms, as in an electride, count as an atom's unless the density has a maximum there.", "The remaining notes are on the crystal's structure and ground state.", "r²SCAN can give a metal moments that are too large, or that the real one lacks, and can choose the wrong order."], "caution": "The crystal's structure or ground state is in some doubt; see the notes after the results.", "structure": {"cell": {"a": 5.054, "c": 8.339}, "sites": [["Ti", "1a", 0, 0, 0], ["Ti", "2d", "1/3", "2/3", 0.0608], ["Ti", "2d", "1/3", "2/3", 0.4406], ["V", "1b", 0, 0, 0.5], ["V", "6i", 0.1729, 0.8271, 0.742]], "relaxed_in": "r²SCAN", "starting_structure": "a guess, made by putting other elements into another crystal's structure, and relaxing or resizing it with learned potentials"}, "values": {"mean_charges_e": {"Ti": 0.89, "V": -0.64}, "charges_of_unlike_sites_e": {"Ti1": 0.34, "Ti2": 0.97, "Ti3": 1.09, "V1": -0.48, "V2": -0.66}, "mean_basin_volumes_Å3": {"Ti": 12.9, "V": 17.2}}, "ground_state": {"method": "r²SCAN", "program": "our DFT code", "energy_above_hull_meV_per_atom": 129, "magnetic_order": "antiferromagnetic", "kind_of_order_is_decided_in_this_method": false}, "notes_on_the_results": {"notes": ["The remaining notes are on the crystal's structure and ground state.", "The magnetic order is undecided, since the lowest states are too close to rank with confidence.", "In its magnetic order, a distortion strains the crystal by up to 1.0% and shifts atoms by up to 0.02 Å, which is averaged out in the structure that is given."]}, "run_times": {"this_property": ["Our DFT code, r²SCAN single point with Bader charges (24 atoms, 288 k-points, spin-polarised): 2.2 min on 16 vCPUs (AMD EPYC)."]}}